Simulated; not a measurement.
{"material": "Pnma GeS(100) on P-3m1 TiS₂(0001)", "family": "junctions of semiconductors and insulators", "design": {"substrate": "TiS2", "film": "GeS", "fit": 1}, "method": "One abrupt interface between two stoichiometric slabs in vacuum, at 0 K, with the film strained to the substrate. Indices are on the axes of each space group's standard setting. Each crystal was relaxed beforehand in r²SCAN+rVV10 in VASP. The learned potential PET-MAD ranked its faces and endings, and with D3 chose the arrangement, and but for magnetic metals and some other magnets set the film's thinning and inner displacements and each slab's far face, which DFT holds as they are. r²SCAN+rVV10 in our DFT code (PAW, 480 eV, dipole correction) relaxed up to 6 Å on each side of the interface, and the same atoms of each slab alone, for up to three pairs of endings. The values are those of the pair with the highest work of separation less the cost of its two cuts, which is the potential's less what the bare slabs gain in DFT. Band edges are those of the unstrained bulk crystals in HSE06, plus any spin–orbit shift from r²SCAN in VASP, lined up by the atoms' potentials in each slab's middle, and followed to the interface along any field there.", "check_against_measurements": {"summary": "The valence offsets were compared with published measurements on 103 pairs, whatever face was measured, and the conduction offsets on 40, many of them derived from measured gaps. They were 0.91 and 0.93 eV off (root mean square). Half of the valence offsets were within 0.38 eV, but 19 missed by over 1 eV, and the worst by 3.9 eV. Sorted afterwards, those with a face that is said to be made neutral by a partly filled plane, or with a warning of a field, did no better than predicting no change, and those with a gap of over 6 eV were about 1.2 eV off. The work and the dipole are unchecked. About a fifth of the library was added after this comparison: most of its magnets, ordered alloys and semimetals, every crystal of over 24 atoms, and those with Pr, Nd or a noble gas.", "properties": {"valence offset": {"bar": "missed, with a mean error in a change of 0.92 eV, against a bar of 0.35 and 1.76 for predicting no change", "least_change_taken_as_resolved": "0.95 eV"}, "conduction offset": {"bar": "missed, with a mean error in a change of 0.70 eV, against a bar of 0.35 and 1.42 for predicting no change", "least_change_taken_as_resolved": "0.95 eV"}}}, "warnings": ["Nothing tests how far the two crystals would react in time, or whether this interface could be grown. Other faces, endings or oxygen contents can give very different values."], "caution": "Some of these results are doubtful; see the notes after them.", "substrate": {"formula": "TiS2", "space_group": "P-3m1", "lattice_lengths_A": [3.412, 3.412, 5.724], "face": "(0001)", "cells_in_the_ending": 1, "outer_planes_before_relaxing": "S, Ti at 1.4 Å, S at 2.8 Å", "on_the_relaxed_bare_face": "each element's outermost atom lies at a depth of 0.0 Å for S and 1.4 Å for Ti", "hse06_gap_eV": 0.61, "r2scan_rvv10_gap_without_spin_orbit_coupling_eV": 0.12, "spin_orbit_coupling_included": false, "bare_ionisation_energy_eV": 6.28, "bare_electron_affinity_eV": 5.67}, "film": {"formula": "GeS", "space_group": "Pnma", "lattice_lengths_A": [10.519, 3.602, 4.409], "face": "(100)", "cells_in_the_ending": 1, "outer_planes_before_relaxing": "GeS, GeS at 2.5 Å", "on_the_relaxed_bare_face": "each element's outermost atom lies at a depth of 0.0 Å for Ge and 0.3 Å for S", "note": "The lattice lengths are the unstrained crystal's, and the bare levels the strained film's.", "hse06_gap_eV": 1.69, "r2scan_rvv10_gap_without_spin_orbit_coupling_eV": 1.3, "spin_orbit_coupling_included": true, "bare_ionisation_energy_eV": 5.18, "bare_electron_affinity_eV": 3.49}, "fit": "5 cells of GeS(100) on 8 of TiS₂(0001), with [011] along [1-100], in 80.7 Å² and 196 atoms; the film is strained by +3.8% and −2.1% in the plane and −0.3% along its normal", "values": {"valence_offset_eV": 0.12, "conduction_offset_eV": 1.2, "work_of_separation_J_per_m2": 0.36, "shortest_distance_across_A": 3.14, "interface_dipole_eV": -0.98, "alignment": "between types I and II, as the two valence edges are nearly level"}, "standard_errors": {"valence_offset_eV": 0.2, "conduction_offset_eV": 0.2, "interface_dipole_eV": 0.2}, "definitions": {"valence_offset_eV": "The film's valence edge less the substrate's.", "conduction_offset_eV": "The film's conduction edge less the substrate's.", "work_of_separation_J_per_m2": "The energy to part the interface into two relaxed slabs, with the film still strained.", "shortest_distance_across_A": "The shortest distance between an atom of the substrate and one of the film.", "interface_dipole_eV": "How far joining raises the film's levels against the substrate's, from where a common vacuum level puts them.", "standard_errors": "Rough allowances for tied endings, a field in a slab, charge in r²SCAN's bands or a semimetal's gap on the k-mesh. They aren't statistical, and leave out the method's own error."}, "search": ["the learned potential PET-MAD, with D3's dispersion, relaxed 32 placings, and has a work of separation of 0.43 J/m² for this one", "TiS₂ ends, before relaxing and in one cell of its face, in S, Ti at 1.4 Å, S at 2.8 Å", "GeS ends, before relaxing and in one cell of its face, in GeS, GeS at 2.5 Å"], "other_endings": [], "bonding": "shortest distance across 3.14 Å (Ge–S, the film's atom first); contacts within 1.17 times their covalent radii and 0.7 Å of both atoms' shortest: none", "structure": {"cell_A": [[0.0, 5.91, 0.0], [-13.649, 0.0, 0.0], [0.0, 0.0, 60.48]], "symbols": "S Ti S S Ti S S Ti S S Ti S S Ti S S Ti S S Ti S S Ti S S Ti S S Ti S S Ti S S Ti S S Ti S S Ti S S Ti S S Ti S S Ti S S Ti S S Ti S S Ti S S Ti S S Ti S S Ti S S Ti S S Ti S S Ti S S Ti S S Ti S S Ti S S Ti S S Ti S S Ti S Ge S S Ge Ge S S Ge Ge S S Ge Ge S S Ge Ge S S Ge Ge S S Ge Ge S S Ge Ge S S Ge Ge S S Ge Ge S S Ge Ge S S Ge Ge S S Ge Ge S S Ge Ge S S Ge Ge S S Ge Ge S S Ge Ge S S Ge Ge S S Ge Ge S S Ge Ge S S Ge Ge S S Ge Ge S S Ge Ge S S Ge Ge S S Ge Ge S S Ge", "substrate_atoms": 96, "positions_from_the_learned_potential_A": [[-8.53, 0.98, 6.83], [-10.24, 5.9, 8.24], [-10.24, 1.97, 9.64], [-8.53, 0.98, 12.55], [-10.24, 0.0, 13.96], [-10.24, 1.97, 15.36], [-8.53, 0.98, 18.28], [-10.24, 0.0, 19.68], [-10.24, 1.97, 21.09], [-8.52, 1.0, 24.0], [-10.23, 0.02, 25.39], [-10.25, 1.98, 26.8], [-10.24, 3.93, 6.83], [-11.95, 2.94, 8.24], [-11.94, 4.92, 9.64], [-10.24, 3.94, 12.55], [-11.94, 2.96, 13.96], [-11.94, 4.93, 15.36], [-10.24, 3.94, 18.28], [-11.94, 2.96, 19.68], [-11.94, 4.93, 21.09], [-10.23, 3.95, 23.99], [-11.94, 2.95, 25.37], [-11.94, 4.92, 26.79], [-5.12, 0.98, 6.83], [-6.83, 5.9, 8.24], [-6.83, 1.97, 9.64], [-5.12, 0.98, 12.55], [-6.82, 0.0, 13.96], [-6.82, 1.97, 15.36], [-5.12, 0.98, 18.28], [-6.82, 0.0, 19.68], [-6.82, 1.97, 21.09], [-5.12, 0.99, 24.01], [-6.83, 0.0, 25.4], [-6.83, 1.98, 26.83], [-6.83, 3.93, 6.83], [-8.54, 2.94, 8.24], [-8.53, 4.92, 9.64], [-6.82, 3.94, 12.55], [-8.53, 2.96, 13.96], [-8.53, 4.93, 15.36], [-6.82, 3.94, 18.28], [-8.53, 2.96, 19.68], [-8.53, 4.93, 21.09], [-6.82, 3.95, 24.01], [-8.53, 2.97, 25.4], [-8.53, 4.94, 26.82], [-1.71, 0.98, 6.83], [-3.42, 5.9, 8.24], [-3.41, 1.97, 9.64], [-1.71, 0.98, 12.55], [-3.41, 0.0, 13.96], [-3.41, 1.97, 15.36], [-1.71, 0.98, 18.28], [-3.41, 0.0, 19.68], [-3.41, 1.97, 21.09], [-1.71, 0.98, 24.0], [-3.42, 0.01, 25.39], [-3.41, 1.96, 26.83], [-3.41, 3.93, 6.83], [-5.12, 2.94, 8.24], [-5.12, 4.92, 9.64], [-3.41, 3.94, 12.55], [-5.12, 2.96, 13.96], [-5.12, 4.93, 15.36], [-3.41, 3.94, 18.28], [-5.12, 2.96, 19.68], [-5.12, 4.93, 21.09], [-3.42, 3.94, 24.0], [-5.11, 2.96, 25.41], [-5.12, 4.93, 26.84], [-11.94, 0.98, 6.83], [-0.0, 5.9, 8.24], [-0.0, 1.97, 9.64], [-11.94, 0.98, 12.55], [0.0, 0.0, 13.96], [-0.0, 1.97, 15.36], [-11.94, 0.98, 18.28], [0.0, 0.0, 19.68], [-0.0, 1.97, 21.09], [-11.95, 0.98, 23.99], [-0.02, 5.9, 25.4], [-13.65, 1.96, 26.81], [-0.0, 3.93, 6.83], [-1.71, 2.94, 8.24], [-1.71, 4.92, 9.64], [-13.65, 3.94, 12.55], [-1.71, 2.96, 13.96], [-1.71, 4.93, 15.36], [-13.65, 3.94, 18.28], [-1.71, 2.96, 19.68], [-1.71, 4.93, 21.09], [-0.01, 3.94, 23.99], [-1.72, 2.95, 25.4], [-1.72, 4.92, 26.82], [-0.79, 5.4, 53.65], [-12.04, 5.36, 53.34], [-1.12, 0.02, 51.32], [-0.77, 2.44, 51.02], [-0.11, 4.42, 48.31], [-13.41, 0.92, 48.02], [-2.49, 1.51, 45.96], [-0.11, 1.46, 45.67], [-0.77, 5.23, 43.06], [-12.03, 5.18, 42.77], [-1.12, 5.77, 40.71], [-0.77, 2.27, 40.42], [-0.11, 4.42, 37.82], [-13.41, 0.92, 37.53], [-2.49, 1.51, 35.47], [-0.11, 1.46, 35.18], [-0.78, 5.37, 32.49], [-12.04, 5.32, 32.28], [-1.09, 5.88, 30.16], [-0.77, 2.39, 29.82], [-3.52, 3.04, 53.65], [-1.12, 2.99, 53.34], [-3.85, 3.57, 51.32], [-3.5, 0.07, 51.02], [-2.84, 2.05, 48.31], [-2.49, 4.47, 48.02], [-5.22, 5.06, 45.96], [-2.84, 5.01, 45.67], [-3.5, 2.87, 43.06], [-1.12, 2.82, 42.77], [-3.85, 3.41, 40.71], [-3.5, 5.82, 40.42], [-2.84, 2.05, 37.82], [-2.49, 4.47, 37.53], [-5.22, 5.06, 35.47], [-2.84, 5.01, 35.18], [-3.5, 2.99, 32.45], [-1.12, 2.96, 32.21], [-3.83, 3.51, 30.12], [-3.48, 0.01, 29.81], [-8.98, 4.22, 53.65], [-6.58, 4.18, 53.34], [-9.31, 4.75, 51.32], [-8.96, 1.26, 51.02], [-8.3, 3.24, 48.31], [-7.95, 5.65, 48.02], [-10.68, 0.33, 45.96], [-8.3, 0.28, 45.67], [-8.96, 4.05, 43.06], [-6.58, 4.0, 42.77], [-9.31, 4.59, 40.71], [-8.96, 1.09, 40.42], [-8.3, 3.24, 37.82], [-7.95, 5.65, 37.53], [-10.68, 0.33, 35.47], [-8.3, 0.28, 35.18], [-8.94, 4.16, 32.48], [-6.57, 4.1, 32.18], [-9.31, 4.69, 30.17], [-8.93, 1.18, 29.83], [-6.25, 0.67, 53.65], [-3.85, 0.63, 53.34], [-6.58, 1.2, 51.32], [-6.23, 3.62, 51.02], [-5.57, 5.6, 48.31], [-5.22, 2.11, 48.02], [-7.95, 2.69, 45.96], [-5.57, 2.64, 45.67], [-6.23, 0.5, 43.06], [-3.85, 0.45, 42.77], [-6.58, 1.04, 40.71], [-6.23, 3.46, 40.42], [-5.57, 5.6, 37.82], [-5.22, 2.11, 37.53], [-7.95, 2.69, 35.47], [-5.57, 2.64, 35.18], [-6.21, 0.6, 32.48], [-3.83, 0.56, 32.18], [-6.54, 1.1, 30.17], [-6.23, 3.53, 29.81], [-11.71, 1.86, 53.65], [-9.31, 1.81, 53.34], [-12.04, 2.38, 51.32], [-11.69, 4.8, 51.02], [-11.03, 0.87, 48.31], [-10.68, 3.29, 48.02], [-13.41, 3.87, 45.96], [-11.03, 3.83, 45.67], [-11.68, 1.69, 43.06], [-9.3, 1.63, 42.77], [-12.04, 2.22, 40.71], [-11.69, 4.64, 40.42], [-11.03, 0.87, 37.82], [-10.68, 3.29, 37.53], [-13.41, 3.87, 35.47], [-11.03, 3.83, 35.18], [-11.68, 1.83, 32.47], [-9.3, 1.75, 32.19], [-12.03, 2.35, 30.14], [-11.71, 4.78, 29.91]], "relaxed_positions_A": [[-8.53, 0.98, 6.83], [-10.24, 5.9, 8.24], [-10.24, 1.97, 9.64], [-8.53, 0.98, 12.55], [-10.24, 0.0, 13.96], [-10.24, 1.97, 15.36], [-8.53, 0.98, 18.28], [-10.24, 0.0, 19.68], [-10.24, 1.97, 21.09], [-8.52, 0.99, 24.0], [-10.24, 0.01, 25.39], [-10.24, 1.98, 26.8], [-10.24, 3.93, 6.83], [-11.95, 2.94, 8.24], [-11.94, 4.92, 9.64], [-10.24, 3.94, 12.55], [-11.94, 2.96, 13.96], [-11.94, 4.93, 15.36], [-10.24, 3.94, 18.28], [-11.94, 2.96, 19.68], [-11.94, 4.93, 21.09], [-10.23, 3.94, 23.99], [-11.95, 2.95, 25.39], [-11.94, 4.92, 26.79], [-5.12, 0.98, 6.83], [-6.83, 5.9, 8.24], [-6.83, 1.97, 9.64], [-5.12, 0.98, 12.55], [-6.82, 0.0, 13.96], [-6.82, 1.97, 15.36], [-5.12, 0.98, 18.28], [-6.82, 0.0, 19.68], [-6.82, 1.97, 21.09], [-5.12, 0.99, 24.01], [-6.83, 0.01, 25.4], [-6.83, 1.98, 26.82], [-6.83, 3.93, 6.83], [-8.54, 2.94, 8.24], [-8.53, 4.92, 9.64], [-6.82, 3.94, 12.55], [-8.53, 2.96, 13.96], [-8.53, 4.93, 15.36], [-6.82, 3.94, 18.28], [-8.53, 2.96, 19.68], [-8.53, 4.93, 21.09], [-6.82, 3.95, 24.01], [-8.54, 2.97, 25.4], [-8.53, 4.94, 26.82], [-1.71, 0.98, 6.83], [-3.42, 5.9, 8.24], [-3.41, 1.97, 9.64], [-1.71, 0.98, 12.55], [-3.41, 0.0, 13.96], [-3.41, 1.97, 15.36], [-1.71, 0.98, 18.28], [-3.41, 0.0, 19.68], [-3.41, 1.97, 21.09], [-1.71, 0.98, 24.0], [-3.42, 0.01, 25.4], [-3.41, 1.97, 26.82], [-3.41, 3.93, 6.83], [-5.12, 2.94, 8.24], [-5.12, 4.92, 9.64], [-3.41, 3.94, 12.55], [-5.12, 2.96, 13.96], [-5.12, 4.93, 15.36], [-3.41, 3.94, 18.28], [-5.12, 2.96, 19.68], [-5.12, 4.93, 21.09], [-3.42, 3.94, 24.0], [-5.12, 2.96, 25.41], [-5.12, 4.93, 26.83], [-11.94, 0.98, 6.83], [-0.0, 5.9, 8.24], [-0.0, 1.97, 9.64], [-11.94, 0.98, 12.55], [0.0, 0.0, 13.96], [0.0, 1.97, 15.36], [-11.94, 0.98, 18.28], [0.0, 0.0, 19.68], [0.0, 1.97, 21.09], [-11.95, 0.98, 23.99], [-0.01, 5.9, 25.4], [-13.65, 1.96, 26.81], [-0.0, 3.93, 6.83], [-1.71, 2.94, 8.24], [-1.71, 4.92, 9.64], [-13.65, 3.94, 12.55], [-1.71, 2.96, 13.96], [-1.71, 4.93, 15.36], [-13.65, 3.94, 18.28], [-1.71, 2.96, 19.68], [-1.71, 4.93, 21.09], [-0.01, 3.93, 24.0], [-1.72, 2.96, 25.4], [-1.71, 4.92, 26.82], [-0.81, 5.42, 53.62], [-12.07, 5.38, 53.3], [-1.15, 0.04, 51.28], [-0.8, 2.46, 50.98], [-0.14, 4.44, 48.28], [-13.44, 0.95, 47.98], [-2.52, 1.53, 45.92], [-0.14, 1.48, 45.63], [-0.79, 5.26, 43.03], [-12.06, 5.2, 42.73], [-1.15, 5.79, 40.67], [-0.8, 2.3, 40.38], [-0.14, 4.44, 37.79], [-13.44, 0.95, 37.49], [-2.52, 1.53, 35.43], [-0.14, 1.48, 35.14], [-0.78, 5.36, 32.5], [-12.03, 5.31, 32.27], [-1.09, 5.91, 30.16], [-0.77, 2.4, 29.85], [-3.54, 3.06, 53.62], [-1.15, 3.02, 53.3], [-3.88, 3.59, 51.28], [-3.53, 0.1, 50.98], [-2.87, 2.08, 48.28], [-2.52, 4.49, 47.98], [-5.25, 5.08, 45.92], [-2.87, 5.03, 45.63], [-3.52, 2.89, 43.03], [-1.14, 2.84, 42.73], [-3.88, 3.43, 40.67], [-3.53, 5.84, 40.38], [-2.87, 2.08, 37.79], [-2.52, 4.49, 37.49], [-5.25, 5.08, 35.43], [-2.87, 5.03, 35.14], [-3.5, 2.98, 32.46], [-1.12, 2.96, 32.21], [-3.84, 3.52, 30.12], [-3.49, 0.02, 29.84], [-9.0, 4.24, 53.62], [-6.61, 4.2, 53.3], [-9.34, 4.77, 51.28], [-8.99, 1.28, 50.98], [-8.33, 3.26, 48.28], [-7.98, 5.68, 47.98], [-10.71, 0.35, 45.92], [-8.33, 0.3, 45.63], [-8.98, 4.07, 43.03], [-6.6, 4.02, 42.73], [-9.34, 4.61, 40.67], [-8.99, 1.12, 40.38], [-8.33, 3.26, 37.79], [-7.98, 5.68, 37.49], [-10.71, 0.35, 35.43], [-8.33, 0.3, 35.14], [-8.94, 4.14, 32.49], [-6.56, 4.09, 32.18], [-9.31, 4.69, 30.17], [-8.93, 1.17, 29.85], [-6.27, 0.7, 53.62], [-3.88, 0.65, 53.3], [-6.61, 1.23, 51.28], [-6.26, 3.64, 50.98], [-5.6, 5.62, 48.28], [-5.25, 2.13, 47.98], [-7.98, 2.71, 45.92], [-5.6, 2.67, 45.63], [-6.25, 0.53, 43.03], [-3.87, 0.48, 42.73], [-6.61, 1.06, 40.67], [-6.26, 3.48, 40.38], [-5.6, 5.62, 37.79], [-5.25, 2.13, 37.49], [-7.98, 2.71, 35.43], [-5.6, 2.67, 35.14], [-6.21, 0.59, 32.49], [-3.82, 0.57, 32.19], [-6.54, 1.12, 30.16], [-6.23, 3.53, 29.83], [-11.73, 1.88, 53.62], [-9.34, 1.83, 53.3], [-12.07, 2.41, 51.28], [-11.72, 4.83, 50.98], [-11.06, 0.9, 48.28], [-10.71, 3.31, 47.98], [-13.44, 3.9, 45.92], [-11.06, 3.85, 45.63], [-11.71, 1.71, 43.03], [-9.33, 1.66, 42.73], [-12.07, 2.25, 40.67], [-11.72, 4.66, 40.38], [-11.06, 0.9, 37.79], [-10.71, 3.31, 37.49], [-13.44, 3.9, 35.43], [-11.06, 3.85, 35.14], [-11.68, 1.82, 32.48], [-9.3, 1.74, 32.19], [-12.03, 2.35, 30.14], [-11.71, 4.77, 29.92]], "largest_force_eV_per_A": 0.019}, "notes_on_the_results": {"warnings": ["In r²SCAN's narrower gaps the two crystals' bands overlap, so charge that passes between them may make the offsets too small."]}, "run_times": ["structure search with the learned potential PET-MAD and D3 (196 atoms): 278 s on 16 vCPUs (Intel Xeon).", "r²SCAN+rVV10 potentials and edges of a bulk crystal in our DFT code, 2 runs (3 to 8 atoms): 6 to 9 s each on 16 vCPUs (Intel Xeon).", "HSE06 band edges of a bulk crystal in our DFT code, 2 runs (3 to 8 atoms): 6 to 12 s each on 16 vCPUs (AMD EPYC, Intel Xeon).", "r²SCAN+rVV10 relaxation of a slab in our DFT code, 3 runs (96 to 196 atoms): 98 to 832 s each on 16 vCPUs (Intel Xeon).", "r²SCAN+rVV10 single point of a slab in our DFT code, 3 runs (96 to 196 atoms): 25 to 287 s each on 16 vCPUs (AMD EPYC, Intel Xeon)."]}